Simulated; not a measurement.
{"step": "AlHCl* → AlH* + Cl*", "face": "η₂-CuAl(001)", "method": "r²SCAN+rVV10 single points in two plane-wave PAW programs, our DFT code and VASP 6.6.1 (at 600 eV, mostly on its GW or hard potentials, with real-space projectors and from a rough start in RPBE), on a saddle and the minima on its two sides, as rev-vdW-DF2 made them from a learned potential's path. They share the slab of 115 atoms, the k-mesh and the smearing. Both values are without spin, so that they can be compared. rev-vdW-DF2 found no moment at the saddle, though r²SCAN may have a lower, magnetic state. The minima needn't be the lowest states of the reactants and products, and a star marks what is adsorbed. This tests the programs, and says nothing of the functional's own error.", "bonded": {"before": "Al to 3 Al and 2 Cu; Cl to 1 Al; H to 1 Al", "top": "Al to 3 Al and 2 Cu; Cl to 1 Al; H to 1 Al", "after": "Al to 3 Al and 2 Cu; Cl to 1 Al; H to 1 Al"}, "top_above_the_minimum_before_it_eV": {"our DFT code": 0.452, "VASP": 0.455, "difference": "0.003 eV, 0.7% of their mean size"}, "top_above_the_minimum_after_it_eV": {"our DFT code": 0.35, "VASP": 0.356, "difference": "0.006 eV, 1.7% of their mean size"}, "run_times": ["r²SCAN+rVV10 single point on a slab in our DFT code, with a search for lower electronic states, 3 runs (118 atoms): 253 to 317 s each on 16 vCPUs (AMD EPYC, Intel Xeon)."]}